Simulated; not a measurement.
{"material": "amorphous Ge₃₆Si₇Sb₅Se₄₃.₂Te₈.₈", "family": "chalcogenide glasses", "design": {"Ge": 36, "As": 0, "Sb": 5, "Si": 7, "Ga": 0, "chalcogens": {"Se": 83, "Te": 17}}, "nominal_atomic_percent": {"Ge": 36, "Si": 7, "Sb": 5, "Se": 43.16, "Te": 8.84}, "method": "One small cell of this glass, which a learned potential quenched from the melt. r²SCAN-D3 in the DFT code relaxed the atoms without spin, in a cell whose volume the potential had set, and HSE06 was run on the result. A gap lies between a cell's highest filled and lowest empty levels at Γ. The gap without tail states leaves about four orbitals per hundred atoms out of each band. The formation energy is from the elements' crystals, with no correction. The quench is many orders of magnitude faster than any real melt's, and the glass has no hydrogen or pores, so a deposited film may be denser or lighter. This composition may crystallise or unmix when it is really melted. In tests r²SCAN-D3 lowered the potential's resting cells by 20 to 75 meV/atom, so the potential's structures are approximate.", "check_against_measurements": "None of these values has been checked against measurements.", "atoms_in_the_cell": {"Ge": 29, "Sb": 4, "Se": 35, "Si": 6, "Te": 7}, "shows_crystalline_order": false, "formation_energy_ev_per_atom": -0.141, "r2scan_gap_ev": 0.651, "r2scan_gap_without_tail_states_ev": 1.484, "hse06_gap_ev": 0.948, "hse06_gap_without_tail_states_ev": 1.856, "relaxation": {"converged": true, "steps": 28, "energy_change_ev": -2.838, "largest_force_left_ev_per_angstrom": 0.052}, "structure_from_the_learned_potential": {"cubic_cell_side_angstrom": 13.266, "positions_angstrom": {"Ge": [[8.6, 0.793, 7.283], [6.601, 3.967, 5.545], [3.979, 6.531, 11.673], [9.659, 6.496, 9.014], [11.404, 3.672, 2.924], [6.675, 0.783, 10.558], [8.324, 11.594, 13.131], [11.632, 12.146, 6.057], [0.202, 7.591, 12.409], [3.267, 10.175, 12.857], [10.494, 1.697, 4.234], [10.953, 3.413, 10.353], [12.093, 11.769, 1.797], [4.521, 3.462, 8.562], [7.276, 5.736, 9.075], [4.411, 10.012, 3.386], [7.394, 7.041, 3.902], [3.495, 7.598, 9.458], [8.807, 4.423, 2.899], [5.849, 8.103, 5.676], [0.958, 12.01, 7.276], [9.609, 0.428, 12.797], [7.169, 5.089, 11.479], [3.944, 2.454, 1.48], [10.69, 12.551, 3.656], [0.565, 2.77, 2.523], [10.776, 8.166, 2.505], [5.467, 7.031, 7.947], [8.954, 9.426, 11.608]], "Sb": [[1.317, 10.795, 2.332], [13.228, 7.086, 3.027], [9.726, 4.765, 12.391], [6.066, 2.837, 12.545]], "Se": [[1.748, 1.232, 0.818], [3.947, 1.938, 6.69], [9.369, 11.504, 7.015], [9.422, 9.084, 4.341], [8.34, 12.175, 2.493], [6.173, 6.924, 12.574], [10.88, 4.571, 8.289], [4.232, 5.271, 6.833], [3.822, 7.906, 4.48], [9.087, 6.637, 1.678], [11.025, 9.836, 0.784], [7.606, 9.264, 9.512], [10.368, 7.123, 11.268], [11.878, 0.368, 0.27], [0.78, 9.853, 8.405], [2.213, 13.174, 9.367], [7.107, 3.43, 8.299], [1.032, 10.844, 11.98], [2.665, 7.72, 0.103], [12.198, 5.265, 4.571], [6.02, 12.67, 8.456], [10.606, 8.174, 7.595], [4.07, 9.887, 10.285], [0.025, 2.828, 10.545], [8.405, 2.314, 0.539], [13.111, 5.251, 0.076], [6.322, 9.116, 1.943], [6.267, 10.56, 5.239], [0.738, 1.044, 4.295], [3.154, 11.681, 6.238], [10.78, 10.604, 10.472], [8.677, 5.403, 5.314], [0.743, 6.634, 10.122], [3.137, 4.235, 11.774], [6.22, 12.323, 12.287]], "Si": [[0.911, 4.74, 11.402], [2.022, 10.91, 9.954], [3.926, 13.208, 7.736], [9.619, 9.906, 8.67], [7.648, 10.216, 3.417], [2.095, 0.008, 2.796]], "Te": [[7.832, 1.585, 4.677], [11.297, 1.495, 6.756], [9.624, 1.035, 10.237], [4.539, 0.468, 3.172], [0.146, 9.524, 4.567], [6.03, 4.827, 2.882], [2.65, 4.308, 2.932]]}}, "structure_relaxed_by_dft": {"cubic_cell_side_angstrom": 13.266, "positions_angstrom": {"Ge": [[8.858, 0.852, 7.329], [6.837, 3.995, 5.31], [3.459, 6.645, 11.435], [9.456, 6.49, 8.989], [11.856, 3.724, 2.67], [6.827, 0.775, 10.756], [8.365, 11.437, 0.078], [11.569, 11.869, 6.141], [13.167, 8.075, 12.034], [3.469, 10.122, 12.893], [10.739, 1.793, 4.182], [10.416, 3.436, 10.593], [12.197, 11.8, 1.865], [4.909, 3.212, 8.367], [7.084, 5.812, 8.866], [4.617, 10.036, 3.276], [7.582, 6.866, 3.717], [2.941, 7.827, 9.18], [9.284, 4.438, 2.792], [5.807, 7.788, 5.447], [1.276, 12.035, 7.184], [9.73, 0.323, 13.07], [6.651, 4.94, 11.157], [4.333, 2.301, 1.461], [10.863, 12.583, 3.779], [1.088, 2.88, 2.792], [11.0, 8.266, 2.512], [5.146, 6.997, 7.853], [8.086, 9.083, 11.391]], "Sb": [[1.41, 10.832, 2.291], [0.205, 7.201, 2.981], [8.983, 4.629, 12.534], [5.014, 2.759, 11.083]], "Se": [[1.979, 1.293, 0.973], [4.206, 1.68, 6.666], [9.137, 11.518, 6.835], [9.78, 9.09, 4.424], [8.576, 12.195, 2.754], [5.618, 6.659, 12.478], [10.713, 4.513, 8.489], [3.756, 5.056, 7.391], [3.888, 7.779, 4.127], [9.195, 6.857, 1.723], [11.164, 9.897, 0.772], [7.173, 9.193, 9.02], [9.803, 7.097, 11.257], [12.082, 0.321, 0.275], [0.51, 10.297, 8.826], [2.482, 0.071, 9.374], [7.29, 3.531, 8.058], [1.377, 11.402, 12.303], [2.313, 7.892, 13.157], [12.666, 5.294, 4.502], [6.337, 12.654, 8.793], [10.479, 8.194, 7.672], [3.987, 9.936, 10.325], [12.701, 2.897, 11.142], [8.645, 2.208, 0.689], [12.554, 5.92, 0.068], [6.652, 9.223, 1.865], [6.406, 10.256, 5.21], [0.936, 0.921, 4.403], [3.652, 11.241, 6.707], [10.009, 10.636, 10.567], [8.958, 5.393, 5.195], [0.289, 6.569, 9.973], [2.541, 4.444, 12.026], [6.298, 12.53, 12.512]], "Si": [[0.35, 4.954, 11.56], [2.059, 11.173, 10.189], [4.286, 13.04, 7.896], [9.25, 9.934, 8.565], [7.959, 10.117, 3.472], [2.305, 13.232, 2.877]], "Te": [[8.058, 1.617, 4.715], [11.537, 1.353, 6.731], [9.595, 0.851, 10.392], [4.75, 0.209, 3.242], [0.515, 9.623, 4.677], [6.506, 4.674, 2.491], [3.337, 4.219, 3.142]]}}, "run_times": ["a learned potential's quench at 0.5 K/ps in LAMMPS, 4 melts to a run, 4 runs (399 to 401 atoms): 4,878 to 7,381 s each on 4 vCPUs (AMD EPYC, Intel Xeon).", "a learned potential's quench of 6 small cells in LAMMPS (81 atoms): 300 s on 4 vCPUs (AMD EPYC).", "r²SCAN-D3 relaxation, 6 runs (78 to 81 atoms): 165 to 368 s each on 16 vCPUs (AMD EPYC, Intel Xeon).", "r²SCAN-D3 single point, 6 runs (78 to 81 atoms): 8 to 49 s each on 16 vCPUs (AMD EPYC, Intel Xeon).", "HSE06 single point, 6 runs (78 to 81 atoms): 28 to 46 s each on 16 vCPUs (AMD EPYC, Intel Xeon)."]}